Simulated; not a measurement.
{"series": "Core-level shifts of the host's atoms around native defects in hafnon, HfSiO₄", "what_changes": "the defect, its site and its charge", "about": "These values are gathered from the members' own records, and the series may have further members that aren't given here. A pair of members is compared in the methods that have both. The methods disagree on it if two put it in opposite orders, each by more than any stated margin, and it's otherwise too close to tell if one is within that margin. Signs are counted likewise. A percentage is null where the mean size is within the margin. Agreement between methods doesn't show that they're right.", "quantities": [{"quantity": "the Si 2p shift of the defect's own Si, or else of the one whose bonds it changes most, or if our count of bonds finds none, of the one within 5.5 Å that has the largest initial-state shift, against its own site in the perfect crystal (or, if it's on none, the mean of the sites), in eV", "methods_and_checks": ["Each is a ΔSCF shift in VASP, with a whole core hole, on r²SCAN's structure in a cell of 180 sites, and is positive for a higher binding energy. A small v is a vacancy. This method missed its lab check: r²SCAN's shifts of hosts' atoms were a mean 56% off those measured for the same bonds at surfaces, at interfaces and in films, mostly too large at charged defects and too small at neutral ones, and its shifts of guests were 89% off. That of Si–H in silicon had the wrong sign, and no metal's line was checked. In our tests on a few gas molecules, the frozen core of this PAW file for Si made Si 2p shifts about 10% larger than all-electron ΔSCF's in PySCF with bonds to F or Cl, and about 20% with bonds to O."], "members": [{"member": "Si_Hf(-2)", "note": "The Si is part of the defect itself, on no site of Si's own or sharing one, and has 4 O at 1.89 to 2.44 Å.", "r²SCAN": -1.71, "HSE06": -1.45, "PBEsol": -1.42}, {"member": "Si_Hf(0)", "note": "The Si is part of the defect itself, on no site of Si's own or sharing one, and has 5 O at 1.77 to 1.89 Å and 1 Si at 2.57 Å.", "r²SCAN": 2.48, "HSE06": 2.59, "PBEsol": 2.3}, {"member": "Si_Hf–Si_Hf(-2)", "note": "The Si is part of the defect itself, on no site of Si's own or sharing one, and has 3 O at 1.70 to 1.77 Å and 1 Si at 2.36 Å.", "r²SCAN": -0.58, "HSE06": -0.5, "PBEsol": -0.49}, {"member": "Si_Hf–Si_Hf(0)", "note": "The Si is part of the defect itself, on no site of Si's own or sharing one, and has 5 O at 1.69 to 1.88 Å.", "r²SCAN": 1.87, "HSE06": 1.9, "PBEsol": 1.74}, {"member": "Si_Hf–v_O(+2)", "note": "The Si is part of the defect itself, on no site of Si's own or sharing one, and has 6 O at 1.82 to 1.89 Å and 1 Si at 2.66 Å.", "r²SCAN": 2.76, "HSE06": 2.8, "PBEsol": 2.61}, {"member": "Si_Hf–v_O(-2)", "note": "The Si is part of the defect itself, on no site of Si's own or sharing one, and has 3 O at 1.89 to 2.02 Å.", "r²SCAN": -1.69, "HSE06": -1.46, "PBEsol": -1.44}, {"member": "Si_Hf–v_O(0)", "note": "The Si is part of the defect itself, on no site of Si's own or sharing one, and has 5 O at 1.71 to 1.92 Å and 1 Si at 2.54 Å.", "r²SCAN": 2.08, "HSE06": 2.25, "PBEsol": 1.89}, {"member": "v_Hf(-4)", "note": "The Si is on or near a site of its own, 3.0 Å from the nearest part of the defect, and has 4 O at 1.58 to 1.66 Å. It was chosen for its initial-state shift.", "r²SCAN": -1.67, "HSE06": -1.7, "PBEsol": -1.62}, {"member": "v_O(+2)", "note": "The Si is on or near a site of its own, 2.5 Å from the nearest part of the defect, and has 4 O at 1.60 to 1.76 Å. It was chosen for its initial-state shift.", "r²SCAN": 0.98, "HSE06": 1.0, "PBEsol": 0.93}, {"member": "v_O(0)", "note": "The Si is on or near a site of its own, 1.4 Å from the nearest part of the defect, and has 3 O at 1.68 Å.", "r²SCAN": -1.22, "HSE06": -1.19, "PBEsol": -1.04}, {"member": "v_O–v_O(+2)", "note": "The Si is on or near a site of its own, 1.6 Å from the nearest part of the defect, and has 2 O at 1.61 Å.", "r²SCAN": 0.37, "HSE06": 0.55, "PBEsol": 0.48}, {"member": "v_O–v_O(-2)", "note": "The Si is on or near a site of its own, 1.3 Å from the nearest part of the defect, and has 3 O at 1.71 to 1.73 Å.", "r²SCAN": -2.18, "HSE06": -2.16, "PBEsol": -1.99}, {"member": "v_O–v_O(0)", "note": "The Si is on or near a site of its own, 1.5 Å from the nearest part of the defect, and has 2 O at 1.70 Å.", "r²SCAN": -2.04, "HSE06": -1.98, "PBEsol": -1.73}, {"member": "v_Si(-4)", "note": "The Si is part of the defect itself, on no site of Si's own or sharing one, and has 6 O at 1.80 Å.", "r²SCAN": -1.12, "HSE06": -1.17, "PBEsol": -1.12}], "agreement": {"margin": 0.1, "all methods": {"on_each_member's_sign": {"agree": 14, "disagree": 0}, "on_each_pair's_order": {"agree": 87, "disagree": 0, "too_close_to_tell": 4}}, "HSE06 against r²SCAN": {"on_each_member's_sign": {"agree": 14, "disagree": 0}, "on_each_pair's_order": {"agree": 87, "disagree": 0, "too_close_to_tell": 4}, "mean_difference": 0.0821, "mean_absolute_difference_as_percent_of_the_mean_size": 5.8, "mean_absolute_difference_in_changes_between_members_as_percent_of_their_mean_size": 5.2}, "PBEsol against r²SCAN": {"on_each_member's_sign": {"agree": 14, "disagree": 0}, "on_each_pair's_order": {"agree": 87, "disagree": 0, "too_close_to_tell": 4}, "mean_difference": 0.055, "mean_absolute_difference_as_percent_of_the_mean_size": 9.5, "mean_absolute_difference_in_changes_between_members_as_percent_of_their_mean_size": 9.9}}}, {"quantity": "the O 1s shift of any O that is bonded to H, or else of the defect's own O, or else of the one whose bonds it changes most, or if our count of bonds finds none, of the one within 5.5 Å that has the largest initial-state shift, against its own site in the perfect crystal (or, if it's on none, the mean of the sites), in eV", "methods_and_checks": ["Each is a ΔSCF shift in VASP, with a whole core hole, on r²SCAN's structure in a cell of 180 sites, and is positive for a higher binding energy. A small v is a vacancy. This method missed its lab check: r²SCAN's shifts of hosts' atoms were a mean 56% off those measured for the same bonds at surfaces, at interfaces and in films, mostly too large at charged defects and too small at neutral ones, and its shifts of guests were 89% off. That of Si–H in silicon had the wrong sign, and no metal's line was checked."], "members": [{"member": "Si_Hf(-2)", "note": "The O is on or near a site of its own, 1.9 Å from the nearest part of the defect, and has 2 Si at 1.63 to 1.91 Å and 1 Hf at 2.22 Å.", "r²SCAN": -0.56, "HSE06": -0.61, "PBEsol": -0.57}, {"member": "Si_Hf(0)", "note": "The O is on or near a site of its own, 1.8 Å from the nearest part of the defect, and has 2 Si at 1.65 to 1.77 Å and 1 Hf at 2.16 Å. Another O shifts the other way, by -0.92 eV in r²SCAN.", "r²SCAN": 1.24, "HSE06": 1.25, "PBEsol": 1.18}, {"member": "Si_Hf–Si_Hf(-2)", "note": "The O is on or near a site of its own, 1.6 Å from the nearest part of the defect, and has 2 Si at 1.59 to 1.62 Å. Another O's initial-state shift in r²SCAN is the other way, +0.57 eV against this one's -0.79.", "r²SCAN": -0.4, "HSE06": -0.44, "PBEsol": -0.39}, {"member": "Si_Hf–Si_Hf(0)", "note": "The O is on or near a site of its own, 1.7 Å from the nearest part of the defect, and has 2 Si at 1.64 to 1.69 Å. Another O shifts the other way, by -1.30 eV in r²SCAN.", "r²SCAN": 0.14, "HSE06": 0.11, "PBEsol": 0.11}, {"member": "Si_Hf–v_O(+2)", "note": "The O is on or near a site of its own, 4.3 Å from the nearest part of the defect, and has 2 Si at 1.66 to 1.76 Å and 1 Hf at 2.32 Å.", "r²SCAN": 1.6, "HSE06": 1.59, "PBEsol": 1.49}, {"member": "Si_Hf–v_O(-2)", "note": "The O is on or near a site of its own, 1.9 Å from the nearest part of the defect, and has 2 Si at 1.63 to 1.89 Å and 1 Hf at 2.23 Å.", "r²SCAN": -0.49, "HSE06": -0.53, "PBEsol": -0.5}, {"member": "Si_Hf–v_O(0)", "note": "The O is on or near a site of its own, 1.7 Å from the nearest part of the defect, and has 2 Si at 1.67 to 1.71 Å and 1 Hf at 2.19 Å. Another O's initial-state shift in r²SCAN is the other way, -0.89 eV against this one's +1.14.", "r²SCAN": 1.49, "HSE06": 1.5, "PBEsol": 1.4}, {"member": "v_Hf(-2)", "note": "The O is on or near a site of its own, 1.9 Å from the nearest part of the defect, and has 1 O at 1.49 Å and 1 Si at 1.70 Å. Another O's initial-state shift in r²SCAN is the other way, -2.01 eV against this one's +1.56. With the hole the lowest empty level lies only 0.07 eV in r²SCAN and 0.08 eV in PBEsol above the highest filled one, at this k-point. So some charge may have fallen towards that hole, or another final state may lie close by, and this shift is less sure.", "r²SCAN": 1.31, "HSE06": 1.61, "PBEsol": 1.13}, {"member": "v_Hf(-4)", "note": "The O is on or near a site of its own, 2.2 Å from the nearest part of the defect, and has 1 Si at 1.58 Å and 1 Hf at 2.05 Å.", "r²SCAN": -2.41, "HSE06": -2.44, "PBEsol": -2.33}, {"member": "v_Hf(0)", "note": "The O is on or near a site of its own, 1.9 Å from the nearest part of the defect, and has 1 O at 1.49 Å and 1 Si at 1.70 Å. Another O's initial-state shift in r²SCAN is the other way, -1.33 eV against this one's +2.01. With the hole the lowest empty level lies only 0.07 eV in r²SCAN and 0.10 eV in PBEsol above the highest filled one, at this k-point. So some charge may have fallen towards that hole, or another final state may lie close by, and this shift is less sure.", "r²SCAN": 1.81, "HSE06": 2.07, "PBEsol": 1.64}, {"member": "v_Hf–v_O(-2)", "note": "The O is on or near a site of its own, 4.2 Å from the nearest part of the defect, and has 2 Si at 1.65 to 1.76 Å and 1 Hf at 2.31 Å. Another O shifts the other way, by -1.98 eV in r²SCAN.", "r²SCAN": 0.97, "HSE06": 0.97, "PBEsol": 0.86}, {"member": "v_Hf–v_O(0)", "note": "The O is on or near a site of its own, 1.9 Å from the nearest part of the defect, and has 1 O at 1.49 Å and 1 Si at 1.70 Å. Another O's initial-state shift in r²SCAN is the other way, -1.52 eV against this one's +2.01. With the hole the lowest empty level lies only 0.08 eV in r²SCAN and 0.06 eV in PBEsol above the highest filled one, at this k-point. So some charge may have fallen towards that hole, or another final state may lie close by, and this shift is less sure.", "r²SCAN": 1.77, "HSE06": 2.06, "PBEsol": 1.6}, {"member": "v_O(+2)", "note": "The O is on or near a site of its own, 4.2 Å from the nearest part of the defect, and has 2 Si at 1.65 to 1.76 Å and 1 Hf at 2.29 Å.", "r²SCAN": 1.8, "HSE06": 1.8, "PBEsol": 1.69}, {"member": "v_O(0)", "note": "The O is on or near a site of its own, 2.4 Å from the nearest part of the defect, and has 1 Si at 1.65 Å and 2 Hf at 2.12 to 2.22 Å. It was chosen for its initial-state shift. Another O's initial-state shift in r²SCAN is the other way, -0.26 eV against this one's +0.30.", "r²SCAN": 0.2, "HSE06": 0.21, "PBEsol": 0.19}, {"member": "v_O–v_O(+2)", "note": "The O is on or near a site of its own, 2.4 Å from the nearest part of the defect, and has 1 Si at 1.66 Å and 2 Hf at 2.09 to 2.27 Å. It was chosen for its initial-state shift.", "r²SCAN": 0.93, "HSE06": 0.96, "PBEsol": 0.89}, {"member": "v_O–v_O(-2)", "note": "The O is on or near a site of its own, 4.2 Å from the nearest part of the defect, and has 1 Si at 1.58 Å and 1 Hf at 2.01 Å.", "r²SCAN": -1.33, "HSE06": -1.39, "PBEsol": -1.29}, {"member": "v_O–v_O(0)", "note": "The O is on or near a site of its own, 2.4 Å from the nearest part of the defect, and has 1 Si at 1.64 Å and 2 Hf at 2.11 to 2.20 Å. It was chosen for its initial-state shift. Another O's initial-state shift in r²SCAN is the other way, -0.23 eV against this one's +0.27.", "r²SCAN": 0.13, "HSE06": 0.13, "PBEsol": 0.13}, {"member": "v_O–v_Si(-2)", "note": "The O is on or near a site of its own, 1.8 Å from the nearest part of the defect, and has 2 Hf at 1.96 Å.", "r²SCAN": -2.67, "HSE06": -2.7, "PBEsol": -2.52}, {"member": "v_Si(-4)", "note": "The O is on or near a site of its own, 1.7 Å from the nearest part of the defect, and has 2 Hf at 1.93 to 1.97 Å.", "r²SCAN": -3.26, "HSE06": -3.31, "PBEsol": -3.13}], "agreement": {"margin": 0.1, "all methods": {"on_each_member's_sign": {"agree": 19, "disagree": 0}, "on_each_pair's_order": {"agree": 158, "disagree": 1, "too_close_to_tell": 12}}, "HSE06 against r²SCAN": {"on_each_member's_sign": {"agree": 19, "disagree": 0}, "on_each_pair's_order": {"agree": 158, "disagree": 1, "too_close_to_tell": 12}, "mean_difference": 0.03, "mean_absolute_difference_as_percent_of_the_mean_size": 5.1, "mean_absolute_difference_in_changes_between_members_as_percent_of_their_mean_size": 6.0}, "PBEsol against r²SCAN": {"on_each_member's_sign": {"agree": 19, "disagree": 0}, "on_each_pair's_order": {"agree": 160, "disagree": 0, "too_close_to_tell": 11}, "mean_difference": -0.0363, "mean_absolute_difference_as_percent_of_the_mean_size": 6.2, "mean_absolute_difference_in_changes_between_members_as_percent_of_their_mean_size": 6.2}}}, {"quantity": "the Hf 4f shift of the defect's own Hf, or else of the one whose bonds it changes most, or if our count of bonds finds none, of the one within 5.5 Å that has the largest initial-state shift, against its own site in the perfect crystal (or, if it's on none, the mean of the sites), in eV", "methods_and_checks": ["Each is a ΔSCF shift in VASP, with a whole core hole, on r²SCAN's structure in a cell of 180 sites, and is positive for a higher binding energy. A small v is a vacancy. This method missed its lab check: r²SCAN's shifts of hosts' atoms were a mean 56% off those measured for the same bonds at surfaces, at interfaces and in films, mostly too large at charged defects and too small at neutral ones, and its shifts of guests were 89% off. That of Si–H in silicon had the wrong sign, and no metal's line was checked. In our tests on a few gas molecules, this PAW file for Hf, with its frozen core, made Hf 4f shifts from the HfO₂ molecule's line about 0.3 eV (19%) larger than all-electron ΔSCF's in PySCF."], "members": [{"member": "Si_Hf–v_O(+2)", "note": "The Hf is on or near a site of its own, 2.2 Å from the nearest part of the defect, and has 7 O at 2.01 to 2.43 Å.", "r²SCAN": 0.91, "HSE06": 0.94, "PBEsol": 0.9}, {"member": "Si_Hf–v_O(-2)", "note": "The Hf is on or near a site of its own, 2.2 Å from the nearest part of the defect, and has 7 O at 2.03 to 2.34 Å.", "r²SCAN": -1.28, "HSE06": -1.27, "PBEsol": -1.17}, {"member": "Si_Hf–v_O(0)", "note": "The Hf is on or near a site of its own, 2.2 Å from the nearest part of the defect, and has 7 O at 2.10 to 2.30 Å.", "r²SCAN": -0.43, "HSE06": -0.43, "PBEsol": -0.37}, {"member": "v_Hf(-2)", "note": "The Hf is on or near a site of its own, 3.6 Å from the nearest part of the defect, and has 7 O at 1.96 to 2.22 Å.", "r²SCAN": -0.73, "HSE06": -0.74, "PBEsol": -0.7}, {"member": "v_Hf(-4)", "note": "The Hf is on or near a site of its own, 3.5 Å from the nearest part of the defect, and has 8 O at 1.96 to 2.43 Å. It was chosen for its initial-state shift.", "r²SCAN": -1.5, "HSE06": -1.52, "PBEsol": -1.45}, {"member": "v_Hf(0)", "note": "The Hf is on or near a site of its own, 3.7 Å from the nearest part of the defect, and has 7 O at 1.97 to 2.23 Å.", "r²SCAN": -0.31, "HSE06": -0.32, "PBEsol": -0.29}, {"member": "v_Hf–v_O(-2)", "note": "The Hf is on or near a site of its own, 2.3 Å from the nearest part of the defect, and has 7 O at 1.97 to 2.42 Å.", "r²SCAN": -0.42, "HSE06": -0.4, "PBEsol": -0.4}, {"member": "v_Hf–v_O(0)", "note": "The Hf is on or near a site of its own, 3.7 Å from the nearest part of the defect, and has 7 O at 1.97 to 2.22 Å. Another Hf's initial-state shift in r²SCAN is the other way, +0.18 eV against this one's -0.40.", "r²SCAN": -0.34, "HSE06": -0.34, "PBEsol": -0.3}, {"member": "v_O(+2)", "note": "The Hf is on or near a site of its own, 2.3 Å from the nearest part of the defect, and has 7 O at 1.99 to 2.27 Å.", "r²SCAN": 0.84, "HSE06": 0.86, "PBEsol": 0.83}, {"member": "v_O(0)", "note": "The Hf is on or near a site of its own, 2.1 Å from the nearest part of the defect, and has 7 O at 2.10 to 2.25 Å.", "r²SCAN": -0.08, "HSE06": -0.06, "PBEsol": -0.06}, {"member": "v_O–v_O(+2)", "note": "The Hf is on or near a site of its own, 2.4 Å from the nearest part of the defect, and has 6 O at 2.09 to 2.15 Å.", "r²SCAN": 0.73, "HSE06": 0.77, "PBEsol": 0.71}, {"member": "v_O–v_O(-2)", "note": "The Hf is on or near a site of its own, 1.6 Å from the nearest part of the defect, and has 5 O at 2.12 to 2.51 Å and 2 Si at 2.65 to 2.75 Å.", "r²SCAN": -2.86, "HSE06": -3.04, "PBEsol": -2.52}, {"member": "v_O–v_O(0)", "note": "The Hf is on or near a site of its own, 2.2 Å from the nearest part of the defect, and has 6 O at 2.10 to 2.30 Å.", "r²SCAN": -1.13, "HSE06": -1.18, "PBEsol": -1.0}, {"member": "v_O–v_Si(-2)", "note": "The Hf is on or near a site of its own, 2.6 Å from the nearest part of the defect, and has 8 O at 1.99 to 2.69 Å.", "r²SCAN": -1.57, "HSE06": -1.6, "PBEsol": -1.49}, {"member": "v_Si(-4)", "note": "The Hf is on or near a site of its own, 2.8 Å from the nearest part of the defect, and has 8 O at 2.05 to 2.32 Å. It was chosen for its initial-state shift.", "r²SCAN": -1.71, "HSE06": -1.75, "PBEsol": -1.64}], "agreement": {"margin": 0.1, "all methods": {"on_each_member's_sign": {"agree": 14, "disagree": 0, "too_close_to_tell": 1}, "on_each_pair's_order": {"agree": 95, "disagree": 0, "too_close_to_tell": 10}}, "HSE06 against r²SCAN": {"on_each_member's_sign": {"agree": 14, "disagree": 0, "too_close_to_tell": 1}, "on_each_pair's_order": {"agree": 96, "disagree": 0, "too_close_to_tell": 9}, "mean_difference": -0.0133, "mean_absolute_difference_as_percent_of_the_mean_size": 3.2, "mean_absolute_difference_in_changes_between_members_as_percent_of_their_mean_size": 4.2}, "PBEsol against r²SCAN": {"on_each_member's_sign": {"agree": 14, "disagree": 0, "too_close_to_tell": 1}, "on_each_pair's_order": {"agree": 98, "disagree": 0, "too_close_to_tell": 7}, "mean_difference": 0.062, "mean_absolute_difference_as_percent_of_the_mean_size": 6.8, "mean_absolute_difference_in_changes_between_members_as_percent_of_their_mean_size": 7.0}}}]}